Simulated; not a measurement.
{"subject": "Diffusion of Al along the (10-11)[1-210] symmetric tilt boundary of Ru (hcp)", "series": ["Solutes and the host's own atoms diffusing along the (10-11)[1-210] symmetric tilt boundary of Ru (hcp), in which the moving element changes", "Diffusion of Al along grain boundaries of Ru (hcp), in which the boundary changes", "Diffusion of Al along the (10-11)[1-210] symmetric tilt boundary of metals, in which the host changes"], "method": "Plane-wave PAW r²SCAN, at a cutoff of 450 eV, with no spin–orbit coupling, zero-point energy, tunnelling or entropy. The periodic cell has 140 sites and one defect, 8.3 Å from its images. Its size is fixed, as are the atoms at its second boundary, 14.4 Å away. The perfect crystal's cell has 96 sites, and meshes that are about as dense. A learned potential proposed the defect's forms and the hops between them, some of several atoms at once, within about 4.5 Å of the boundary. An optimiser of ours then relaxed on r²SCAN's forces the forms that might be lowest, and the forms and saddles of the lowest routes, aiming at 0.03 eV/Å, on 6 k-points and with a Gaussian smearing of 0.25 eV. Those runs had no spin. It passed by those of the host's hops that the potential, corrected by the case's DFT results, put about 0.3 eV or more under their route's top. Hops in which atoms pass from site to site in a ring round the cell were left out. Each relaxed hop was traced from end to end, in steps that move no atom by more than about 1 Å, so a short one may have no points but its ends and its top. No frequencies were calculated. Each energy is a single point on 29 k-points, with a search for lower electronic states, extrapolated from a smearing of 0.15 eV. There the program solves a few k-points and interpolates to the rest, and the search's trials take a coarser mesh. The other methods are such single points on r²SCAN's deciding structures, on 29 k-points, scaled to their own volume of Ru: PBEsol (360 eV, lengths × 0.9954) and RPBE (360 eV, lengths × 1.0116). Lengths, charges and moments are r²SCAN's. A route is a chain of hops that carries Al on without end, at least partly along the named direction, and its migration barrier is its highest point over that defect's lowest form. A guest and its vacancy or extra atom travel together, within about half the cell's width, so routes on which they part are left out. Each activation energy counts from the lowest state in its own cell, so where the boundary binds the mover it can have a higher one than the crystal and still carry more. An activation energy adds the cost of forming that defect from the lowest state of Al in the same cell, with the host's atoms taken from or given to the perfect crystal.", "known_errors": "In random cases without a gap, a second search, twice as hard and on another potential, changed the easiest direction's value by 0.03 eV on average (2% of the mean value), and by over 0.1 eV in 4 of 32, and the other direction's by 0.02 eV on average (1% of the mean value), and by over 0.1 eV in 3 of 32. In tests, mostly of metals' grain boundaries, a new search in a cell of about twice the area changed the easiest direction's value by 0.15 eV on average (8% of the mean value), and by over 0.1 eV in 7 of 12, and the other direction's by 0.13 eV on average (6% of the mean value), and by over 0.1 eV in 3 of 11. One ordered boundary or interface at 0 K isn't a real one, which is more disordered and has many routes.", "lab_check": "This sort missed its lab check, of activation energies in metals. Differences between guests in one metal were off by 0.41 eV, or 148% of their measured size. Differences between metals' self-diffusion were off by 0.50 eV, or 54% of their measured size. Most guests' measurements are of the triple product, which includes segregation, and were compared with the route's top over the guest in the perfect crystal. The median of three of our higher-energy boundaries stood for a polycrystal. Each was taken in its easiest direction, though a real polycrystal needs the harder ones too.", "clean_boundary": {"method": "r²SCAN", "crystal": "hcp", "disorientation_deg": 57.59, "energy_J_m2": 0.591, "excess_volume_A": 0.06, "work_of_separation_J_m2": 5.73, "roomiest_hole_radius_A": 1.89, "roomiest_hole_radius_in_the_bulk_A": 1.89, "repeat_in_coincidence_cells": 1, "found_by": "A search of 1,969 trials on interatomic potentials, ranked by the learned PET-MAD, varied the grains' slide, the boundary's number of atoms and its repeat, at the crystal's composition. r²SCAN relaxed the lowest candidates, and this is the lowest of those that ended soundly, or the simplest that ties with it."}, "in_the_perfect_crystal": [{"defect": "Al on a site", "searched": {"PET-MAD": {"starts": 5, "forms": 1}, "r²SCAN": {"forms": 1}}, "forms": [{"form": "A", "Al": {"neighbours_A": {"Ru": [2.66, 2.66, 2.67, 2.67, 2.67, 2.67, 2.72, 2.72, 2.72, 2.72, 2.72, 2.72]}, "next_atom_beyond_those_A": 3.78, "Voronoi_volume_A3": 13.8, "from_the_nearest_Ru_site_A": 0.0, "Bader_charge_e": 2.05}, "over_the_lowest_form_eV": {"r²SCAN": 0.0}}], "lowest_form_over_the_lowest_state_of_Al_here_eV": {"r²SCAN": 0.0, "PBEsol": 0.0, "RPBE": 0.0}}, {"defect": "Al in place of Ru, with one Ru vacancy", "searched": {"PET-MAD": {"starts": 40, "forms": 11, "paths": 29}, "r²SCAN": {"forms": 8, "paths": 3, "further_tops_looked_at": 2}}, "forms": [{"form": "A", "Al": {"neighbours_A": {"Ru": [2.63, 2.63, 2.67, 2.67, 2.69, 2.71, 2.71, 2.71, 2.71, 2.75, 2.76]}, "next_atom_beyond_those_A": 3.73, "Voronoi_volume_A3": 15.0, "from_the_nearest_Ru_site_A": 0.06, "Bader_charge_e": 1.97}, "emptiest_Ru_site_before_it_was_emptied": {"neighbours_A": {"Ru": [2.64, 2.64, 2.64, 2.64, 2.64, 2.64, 2.7, 2.7, 2.7, 2.7, 2.7, 2.7]}, "next_atom_beyond_those_A": 3.78, "Voronoi_volume_A3": 13.5}, "nearest_atom_to_that_site_now_A": 2.58, "Al_to_that_A": 2.58, "over_the_lowest_form_eV": {"r²SCAN": 0.0}}, {"form": "B", "Al": {"neighbours_A": {"Ru": [2.65, 2.65, 2.65, 2.65, 2.68, 2.68, 2.68, 2.73, 2.73, 2.75, 2.79]}, "next_atom_beyond_those_A": 3.73, "Voronoi_volume_A3": 15.0, "from_the_nearest_Ru_site_A": 0.04, "Bader_charge_e": 1.96}, "emptiest_Ru_site_before_it_was_emptied": {"neighbours_A": {"Ru": [2.64, 2.64, 2.64, 2.64, 2.64, 2.64, 2.7, 2.7, 2.7, 2.7, 2.7, 2.7]}, "next_atom_beyond_those_A": 3.78, "Voronoi_volume_A3": 13.5}, "nearest_atom_to_that_site_now_A": 2.61, "Al_to_that_A": 2.66, "over_the_lowest_form_eV": {"r²SCAN": 0.08}}], "lowest_form_over_the_lowest_state_of_Al_here_eV": {"r²SCAN": 2.63, "PBEsol": 2.81, "RPBE": 2.46}, "main_hops": [{"hop": 1, "between_forms": ["B", "B"], "atoms_that_move_A": [["Al", 2.62]], "Al_at_the_top": {"neighbours_A": {"Ru": [2.37, 2.44, 2.44, 2.53, 2.86, 2.86, 2.86, 2.86]}, "next_atom_beyond_those_A": 3.48, "Voronoi_volume_A3": 16.9, "Bader_charge_e": 2.01}, "top_over_its_two_ends_eV": {"r²SCAN": [0.86, 0.86]}, "top_over_the_lowest_form_eV": {"r²SCAN": 0.94}}, {"hop": 2, "between_forms": ["B", "B"], "atoms_that_move_A": [["Ru", 2.73]], "Ru_at_the_top": {"neighbours_A": {"Al": [2.4], "Ru": [2.45, 2.45, 2.56, 2.8, 2.8, 2.8, 2.81]}, "next_atom_beyond_those_A": 3.44, "Voronoi_volume_A3": 16.8, "Bader_charge_e": -0.35}, "top_over_its_two_ends_eV": {"r²SCAN": [2.04, 2.04]}, "top_over_the_lowest_form_eV": {"r²SCAN": 2.12}}, {"hop": 3, "between_forms": ["A", "B"], "atoms_that_move_A": [["Ru", 2.63]], "Ru_at_the_top": {"neighbours_A": {"Ru": [2.42, 2.47, 2.47], "Al": [2.46]}, "next_atom_beyond_those_A": 2.91, "Voronoi_volume_A3": 17.3, "Bader_charge_e": -0.31}, "top_over_its_two_ends_eV": {"r²SCAN": [2.12, 2.04]}, "top_over_the_lowest_form_eV": {"r²SCAN": 2.12}}], "lowest_route_in_any_direction": {"hops_in_a_repeat": 5, "repeat_A": 2.7, "highest_hop": 3, "migration_barrier_eV": {"r²SCAN": 2.12, "PBEsol": 2.23, "RPBE": 1.97}}}, {"defect": "Al as an interstitial, or on a site beside an interstitial Ru atom", "not_calculated": "The learned potential put this defect's forms, and any routes that it found, over 1 eV above another's."}], "at_the_boundary": [{"defect": "Al on a site", "searched": {"PET-MAD": {"starts": 22, "forms": 6}, "r²SCAN": {"forms": 2}}, "forms": [{"form": "A", "Al": {"height_A": 0.0, "neighbours_A": {"Ru": [2.55, 2.55, 2.62, 2.62, 2.62, 2.62, 2.62, 2.66, 2.66, 2.71, 2.71]}, "next_atom_beyond_those_A": 3.71, "Voronoi_volume_A3": 13.2, "from_the_nearest_Ru_site_A": 0.07, "Bader_charge_e": 2.08}, "over_the_lowest_form_eV": {"r²SCAN": 0.0}}], "lowest_form_over_the_lowest_state_of_Al_here_eV": {"r²SCAN": 0.0, "PBEsol": 0.0, "RPBE": 0.0}}, {"defect": "Al in place of Ru, with one Ru vacancy", "searched": {"PET-MAD": {"starts": 134, "forms": 107, "paths": 305}, "r²SCAN": {"forms": 12, "paths": 10, "further_tops_looked_at": 4}}, "forms": [{"form": "A", "Al": {"height_A": 0.0, "neighbours_A": {"Ru": [2.51, 2.51, 2.59, 2.59, 2.61, 2.65, 2.66, 2.66, 2.7, 2.77]}, "next_atom_beyond_those_A": 3.57, "Voronoi_volume_A3": 14.3, "from_the_nearest_Ru_site_A": 0.09, "Bader_charge_e": 2.02}, "emptiest_Ru_site_before_it_was_emptied": {"height_A": 0.0, "neighbours_A": {"Ru": [2.53, 2.53, 2.61, 2.61, 2.61, 2.61, 2.62, 2.62, 2.62, 2.7, 2.7]}, "next_atom_beyond_those_A": 3.7, "Voronoi_volume_A3": 13.0}, "nearest_atom_to_that_site_now_A": 2.41, "Al_to_that_A": 2.63, "over_the_lowest_form_eV": {"r²SCAN": 0.0}}, {"form": "B", "Al": {"height_A": 0.0, "neighbours_A": {"Ru": [2.53, 2.54, 2.6, 2.6, 2.61, 2.61, 2.64, 2.65, 2.69, 2.72, 2.74]}, "next_atom_beyond_those_A": 3.69, "Voronoi_volume_A3": 13.2, "from_the_nearest_Ru_site_A": 0.06, "Bader_charge_e": 2.11}, "emptiest_Ru_site_before_it_was_emptied": {"height_A": 0.0, "neighbours_A": {"Ru": [2.53, 2.53, 2.61, 2.61, 2.61, 2.61, 2.62, 2.62, 2.62, 2.7, 2.7]}, "next_atom_beyond_those_A": 3.7, "Voronoi_volume_A3": 13.0}, "nearest_atom_to_that_site_now_A": 2.4, "Al_to_that_A": 4.99, "over_the_lowest_form_eV": {"r²SCAN": 0.05}}, {"form": "C", "Al": {"height_A": 1.85, "neighbours_A": {"Ru": [2.6, 2.62, 2.65, 2.69, 2.7, 2.7, 2.72, 2.74, 2.75, 2.77, 2.78]}, "next_atom_beyond_those_A": 3.68, "Voronoi_volume_A3": 14.9, "from_the_nearest_Ru_site_A": 0.1, "Bader_charge_e": 1.93}, "emptiest_Ru_site_before_it_was_emptied": {"height_A": 0.0, "neighbours_A": {"Ru": [2.53, 2.53, 2.61, 2.61, 2.61, 2.61, 2.62, 2.62, 2.62, 2.7, 2.7]}, "next_atom_beyond_those_A": 3.7, "Voronoi_volume_A3": 13.0}, "nearest_atom_to_that_site_now_A": 2.42, "Al_to_that_A": 2.57, "over_the_lowest_form_eV": {"r²SCAN": 0.21}}, {"form": "D", "Al": {"height_A": 0.01, "neighbours_A": {"Ru": [2.52, 2.55, 2.61, 2.62, 2.62, 2.64, 2.65, 2.65, 2.66, 2.7, 2.71]}, "next_atom_beyond_those_A": 3.69, "Voronoi_volume_A3": 13.2, "from_the_nearest_Ru_site_A": 0.05, "Bader_charge_e": 2.07}, "emptiest_Ru_site_before_it_was_emptied": {"height_A": 2.28, "neighbours_A": {"Ru": [2.53, 2.61, 2.63, 2.63, 2.68, 2.68, 2.68, 2.68, 2.7, 2.7, 2.89, 2.89]}, "next_atom_beyond_those_A": 3.7, "Voronoi_volume_A3": 13.7}, "nearest_atom_to_that_site_now_A": 2.39, "Al_to_that_A": 4.56, "over_the_lowest_form_eV": {"r²SCAN": 0.49}}, {"form": "E", "Al": {"height_A": 0.07, "neighbours_A": {"Ru": [2.54, 2.56, 2.6, 2.6, 2.61, 2.64, 2.66, 2.67, 2.71, 2.73]}, "next_atom_beyond_those_A": 3.65, "Voronoi_volume_A3": 14.6, "from_the_nearest_Ru_site_A": 0.15, "Bader_charge_e": 2.0}, "emptiest_Ru_site_before_it_was_emptied": {"height_A": 1.88, "neighbours_A": {"Ru": [2.61, 2.61, 2.61, 2.67, 2.68, 2.68, 2.7, 2.7, 2.72, 2.72, 2.72, 2.72]}, "next_atom_beyond_those_A": 3.76, "Voronoi_volume_A3": 13.6}, "nearest_atom_to_that_site_now_A": 2.48, "Al_to_that_A": 2.48, "over_the_lowest_form_eV": {"r²SCAN": 0.53}}, {"form": "F", "Al": {"height_A": 0.04, "neighbours_A": {"Ru": [2.61, 2.62, 2.62, 2.73, 2.73, 2.75, 2.75, 2.77, 2.86, 2.87, 2.94, 2.94]}, "next_atom_beyond_those_A": 3.67, "Voronoi_volume_A3": 15.4, "from_the_nearest_Ru_site_A": 0.04, "Bader_charge_e": 1.9}, "emptiest_Ru_site_before_it_was_emptied": {"height_A": 1.88, "neighbours_A": {"Ru": [2.61, 2.61, 2.61, 2.67, 2.68, 2.68, 2.7, 2.7, 2.72, 2.72, 2.72, 2.72]}, "next_atom_beyond_those_A": 3.76, "Voronoi_volume_A3": 13.6}, "nearest_atom_to_that_site_now_A": 2.49, "Al_to_that_A": 2.7, "over_the_lowest_form_eV": {"r²SCAN": 0.92}}, {"form": "G", "Al": {"height_A": 1.9, "neighbours_A": {"Ru": [2.57, 2.61, 2.62, 2.67, 2.69, 2.69, 2.72, 2.75, 2.75, 2.77, 2.79]}, "next_atom_beyond_those_A": 3.67, "Voronoi_volume_A3": 15.1, "from_the_nearest_Ru_site_A": 0.12, "Bader_charge_e": 1.98}, "emptiest_Ru_site_before_it_was_emptied": {"height_A": 0.0, "neighbours_A": {"Ru": [2.62, 2.62, 2.62, 2.7, 2.7, 2.72, 2.72, 2.72, 2.72, 2.89, 2.89, 2.89, 2.89]}, "next_atom_beyond_those_A": 3.77, "Voronoi_volume_A3": 14.1}, "nearest_atom_to_that_site_now_A": 2.56, "Al_to_that_A": 2.66, "over_the_lowest_form_eV": {"r²SCAN": 1.06}}], "lowest_form_over_the_lowest_state_of_Al_here_eV": {"r²SCAN": 1.96, "PBEsol": 2.09, "RPBE": 1.84}, "main_hops": [{"hop": 1, "between_forms": ["C", "E"], "atoms_that_move_A": [["Al", 2.44]], "Al_at_the_top": {"height_A": 0.82, "neighbours_A": {"Ru": [2.35, 2.43, 2.45, 2.48, 2.81, 2.91, 2.94, 2.98]}, "next_atom_beyond_those_A": 3.45, "Voronoi_volume_A3": 16.7, "Bader_charge_e": 2.0}, "top_over_its_two_ends_eV": {"r²SCAN": [1.07, 0.75]}, "top_over_the_lowest_form_eV": {"r²SCAN": 1.28}}, {"hop": 2, "between_forms": ["F", "G"], "atoms_that_move_A": [["Al", 2.63]], "Al_at_the_top": {"height_A": 1.09, "neighbours_A": {"Ru": [2.41, 2.44, 2.47, 2.47]}, "next_atom_beyond_those_A": 2.86, "Voronoi_volume_A3": 17.5, "Bader_charge_e": 1.97}, "top_over_its_two_ends_eV": {"r²SCAN": [0.88, 0.73]}, "top_over_the_lowest_form_eV": {"r²SCAN": 1.8}}, {"hop": 3, "between_forms": ["D", "E"], "atoms_that_move_A": [["Ru", 2.51]], "Ru_at_the_top": {"height_A": 1.9, "neighbours_A": {"Ru": [2.5, 2.51, 2.54, 2.55]}, "next_atom_beyond_those_A": 2.87, "Voronoi_volume_A3": 17.2, "Bader_charge_e": 0.03}, "top_over_its_two_ends_eV": {"r²SCAN": [1.41, 1.37]}, "top_over_the_lowest_form_eV": {"r²SCAN": 1.9}}, {"hop": 4, "between_forms": ["C", "G"], "atoms_that_move_A": [["Ru", 2.63]], "Ru_at_the_top": {"height_A": 0.04, "neighbours_A": {"Ru": [2.45, 2.48, 2.49], "Al": [2.48]}, "next_atom_beyond_those_A": 2.84, "Voronoi_volume_A3": 17.1, "Bader_charge_e": -0.31}, "top_over_its_two_ends_eV": {"r²SCAN": [2.32, 1.47]}, "top_over_the_lowest_form_eV": {"r²SCAN": 2.53}}], "lowest_route_along_[1-210]": {"hops_in_a_repeat": 6, "repeat_A": {"[1-210]": 2.7, "[10-1-2]": 0.0}, "highest_hop": 3, "migration_barrier_eV": {"r²SCAN": 1.9, "PBEsol": 1.98, "RPBE": 1.75}}, "lowest_route_along_[10-1-2]": {"hops_in_a_repeat": 9, "repeat_A": {"[1-210]": 1.35, "[10-1-2]": 4.86}, "highest_hop": 4, "migration_barrier_eV": {"r²SCAN": 2.53, "PBEsol": 2.63, "RPBE": 2.33}}}, {"defect": "Al as an interstitial, or on a site beside an interstitial Ru atom", "not_calculated": "The learned potential put this defect's forms, and any routes that it found, over 1 eV above another's."}], "result": {"in the perfect crystal": {"carried_in_r²SCAN_by": "Al in place of Ru, with one Ru vacancy", "activation_energy_eV": {"r²SCAN": 4.75, "PBEsol": 5.04, "RPBE": 4.43}}, "along [1-210]": {"carried_in_r²SCAN_by": "Al in place of Ru, with one Ru vacancy", "activation_energy_eV": {"r²SCAN": 3.86, "PBEsol": 4.07, "RPBE": 3.59}}, "along [10-1-2]": {"carried_in_r²SCAN_by": "Al in place of Ru, with one Ru vacancy", "activation_energy_eV": {"r²SCAN": 4.49, "PBEsol": 4.73, "RPBE": 4.17}}, "segregation_energy_eV_negative_if_bound": {"r²SCAN": -0.51, "PBEsol": -0.51, "RPBE": -0.46}, "easiest_top_over_the_lowest_state_in_the_perfect_crystal_eV": {"r²SCAN": 3.35, "PBEsol": 3.56, "RPBE": 3.13}, "easiest_direction_less_the_perfect_crystal_eV": {"r²SCAN": -0.89, "PBEsol": -0.97, "RPBE": -0.84}, "agreement": "The methods agree on the sign. In r²SCAN, PBEsol and RPBE the activation energy is lower along the boundary. They span 0.13 eV, or 13% of the largest.", "with_the_segregation_energy_counted": {"about": "That difference plus the segregation energy is the change in the activation energy of the flux of Al, while it's dilute and in equilibrium with the perfect crystal. A strongly bound one soon fills its sites, and then gains less.", "easiest_direction_less_the_perfect_crystal_eV": {"r²SCAN": -1.4, "PBEsol": -1.48, "RPBE": -1.3}, "agreement": "The methods agree on the sign. In r²SCAN, PBEsol and RPBE that flux has a lower activation energy along the boundary. They span 0.18 eV, or 12% of the largest."}, "log10_rates": {"about": "The common logarithm of (kT/h) exp(−E/kT), per second, with that activation energy as E. The prefactor is assumed, and entropies and correlation are left out, so it may be off by a few powers of ten.", "at_100_C": {"easiest direction": {"r²SCAN": -39.2, "PBEsol": -42.1, "RPBE": -35.6, "spread": 6.5}, "perfect crystal": {"r²SCAN": -51.3, "PBEsol": -55.2, "RPBE": -46.9, "spread": 8.3}}, "at_400_C": {"easiest direction": {"r²SCAN": -15.8, "PBEsol": -17.3, "RPBE": -13.7, "spread": 3.6}, "perfect crystal": {"r²SCAN": -22.4, "PBEsol": -24.6, "RPBE": -20.0, "spread": 4.6}}}}, "structures": {"of": "Al in place of Ru, with one Ru vacancy, at the boundary, relaxed in r²SCAN", "cell_A": [[6.7603, -4.8633, 0.0], [6.7603, 4.8633, 0.0], [0.0, 0.0, 28.8611]], "boundary_at_z_A": 14.43, "symbols": "Ru Ru Ru Ru Ru Ru Ru Ru Ru Ru Ru Ru Ru Ru Ru Ru Ru Ru Ru Ru Ru Ru Ru Ru Ru Ru Ru Ru Ru Ru Ru Ru Ru Ru Ru Ru Ru Ru Ru Ru Ru Ru Ru Ru Ru Ru Ru Ru Ru Ru Ru Ru Ru Ru Ru Ru Ru Ru Ru Ru Ru Ru Ru Ru Ru Ru Ru Ru Ru Ru Ru Ru Ru Ru Ru Ru Ru Ru Ru Ru Ru Ru Ru Ru Ru Ru Ru Ru Ru Ru Ru Ru Ru Ru Ru Ru Ru Ru Ru Ru Ru Ru Ru Ru Ru Ru Ru Ru Ru Ru Ru Ru Ru Ru Ru Ru Ru Ru Ru Ru Ru Ru Ru Ru Ru Ru Ru Ru Ru Ru Ru Ru Ru Ru Ru Ru Ru Ru Al", "lowest_form_A": [[2.03, 2.2, 0.0], [0.68, 4.43, 0.0], [0.68, 0.77, 1.88], [0.68, 0.77, 26.98], [4.73, 2.2, 0.0], [3.38, 4.43, 0.0], [3.38, 0.77, 1.88], [3.38, 0.77, 26.98], [7.44, 2.2, 0.0], [6.08, 4.43, 0.0], [6.08, 0.77, 1.88], [6.08, 0.77, 26.98], [10.14, 2.2, 0.0], [8.79, 4.43, 0.0], [8.79, 0.77, 1.88], [8.79, 0.77, 26.98], [12.84, 2.2, 0.0], [11.49, 4.43, 0.0], [11.49, 0.77, 1.88], [11.49, 0.77, 26.98], [0.67, 3.35, 2.28], [2.03, 1.85, 3.98], [-0.68, 4.47, 4.3], [0.67, 2.98, 6.03], [2.02, 0.74, 6.38], [-0.68, 4.11, 8.09], [0.67, 1.87, 8.44], [2.03, 0.39, 10.16], [-0.7, 3.01, 10.5], [0.68, 1.52, 12.19], [0.67, 4.08, 12.57], [-0.66, 2.68, 14.43], [0.67, 4.08, 16.29], [0.68, 1.52, 16.67], [-0.7, 3.01, 18.36], [2.03, 0.39, 18.7], [0.67, 1.87, 20.42], [-0.68, 4.11, 20.77], [2.02, 0.74, 22.48], [0.67, 2.98, 22.83], [-0.68, 4.47, 24.56], [2.03, 1.85, 24.88], [0.68, 3.35, 26.58], [3.38, 3.35, 2.28], [4.73, 1.85, 3.98], [2.03, 4.47, 4.3], [3.38, 2.99, 6.03], [4.73, 0.74, 6.38], [2.03, 4.11, 8.09], [3.38, 1.86, 8.44], [4.72, 0.38, 10.15], [2.04, 2.98, 10.49], [3.38, 1.5, 12.27], [3.38, 4.08, 12.56], [2.07, 2.7, 14.43], [3.38, 4.08, 16.3], [3.38, 1.5, 16.59], [2.04, 2.98, 18.37], [4.72, 0.38, 18.71], [3.38, 1.86, 20.42], [2.03, 4.11, 20.77], [4.73, 0.74, 22.48], [3.38, 2.99, 22.83], [2.03, 4.47, 24.56], [4.73, 1.85, 24.88], [3.38, 3.34, 26.58], [6.08, 3.34, 2.28], [7.44, 1.86, 3.99], [4.73, 4.47, 4.31], [6.08, 2.98, 6.03], [7.43, 0.74, 6.38], [4.73, 4.11, 8.09], [6.08, 1.87, 8.43], [7.44, 0.38, 10.15], [4.73, 2.99, 10.5], [6.07, 1.5, 12.18], [6.06, 4.09, 12.53], [4.66, 2.66, 14.43], [6.04, 0.42, 14.43], [6.06, 4.09, 16.33], [6.07, 1.5, 16.69], [4.73, 2.99, 18.36], [7.44, 0.38, 18.7], [6.08, 1.87, 20.43], [4.73, 4.11, 20.77], [7.43, 0.74, 22.48], [6.08, 2.98, 22.83], [4.73, 4.47, 24.56], [7.44, 1.85, 24.88], [6.08, 3.34, 26.58], [8.79, 3.34, 2.28], [10.14, 1.86, 3.99], [7.44, 4.47, 4.31], [8.79, 2.98, 6.03], [10.14, 0.74, 6.38], [7.44, 4.12, 8.09], [8.79, 1.87, 8.43], [10.14, 0.37, 10.15], [7.45, 3.0, 10.51], [8.79, 1.5, 12.17], [8.82, 4.08, 12.53], [7.45, 2.64, 14.43], [8.78, 0.42, 14.43], [8.82, 4.08, 16.33], [8.79, 1.5, 16.69], [7.45, 3.0, 18.36], [10.14, 0.37, 18.71], [8.79, 1.87, 20.43], [7.44, 4.11, 20.77], [10.14, 0.74, 22.48], [8.79, 2.98, 22.83], [7.44, 4.47, 24.56], [10.14, 1.86, 24.87], [8.79, 3.34, 26.58], [11.49, 3.34, 2.28], [12.84, 1.85, 3.98], [10.14, 4.47, 4.31], [11.49, 2.98, 6.03], [12.84, 0.74, 6.38], [10.14, 4.12, 8.08], [11.49, 1.87, 8.43], [12.84, 0.38, 10.16], [10.13, 3.0, 10.48], [11.49, 1.5, 12.17], [11.48, 4.1, 12.56], [10.14, 2.67, 14.43], [11.5, 0.42, 14.43], [11.48, 4.1, 16.3], [11.49, 1.5, 16.69], [10.13, 3.0, 18.38], [12.84, 0.38, 18.7], [11.49, 1.87, 20.43], [10.14, 4.11, 20.78], [12.84, 0.74, 22.48], [11.49, 2.98, 22.83], [10.14, 4.47, 24.56], [12.84, 1.85, 24.88], [11.49, 3.34, 26.58], [0.75, 0.39, 14.43]], "top_of_the_easiest_route_A": [[2.03, 2.2, 0.0], [0.68, 4.43, 0.0], [0.68, 0.77, 1.88], [0.68, 0.77, 26.98], [4.73, 2.2, 0.0], [3.38, 4.43, 0.0], [3.38, 0.77, 1.88], [3.38, 0.77, 26.98], [7.44, 2.2, 0.0], [6.08, 4.43, 0.0], [6.08, 0.77, 1.88], [6.08, 0.77, 26.98], [10.14, 2.2, 0.0], [8.79, 4.43, 0.0], [8.79, 0.77, 1.88], [8.79, 0.77, 26.98], [12.84, 2.2, 0.0], [11.49, 4.43, 0.0], [11.49, 0.77, 1.88], [11.49, 0.77, 26.98], [0.67, 3.34, 2.28], [2.02, 1.85, 3.98], [-0.68, 4.47, 4.3], [0.68, 2.98, 6.02], [2.03, 0.74, 6.37], [-0.68, 4.1, 8.07], [0.66, 1.86, 8.43], [2.01, 0.37, 10.16], [-0.69, 3.0, 10.47], [0.69, 1.53, 12.15], [0.7, 4.03, 12.58], [-0.65, 2.68, 14.39], [0.66, 4.1, 16.27], [0.69, 1.54, 16.68], [-0.68, 2.99, 18.38], [2.02, 0.38, 18.73], [0.68, 1.87, 20.44], [-0.67, 4.12, 20.78], [2.03, 0.74, 22.49], [0.68, 2.99, 22.84], [-0.67, 4.47, 24.56], [2.03, 1.86, 24.88], [0.68, 3.35, 26.58], [3.38, 3.34, 2.28], [4.73, 1.85, 3.98], [2.02, 4.47, 4.3], [3.37, 2.98, 6.02], [4.73, 0.74, 6.36], [2.0, 4.11, 8.1], [3.37, 1.87, 8.42], [4.73, 0.37, 10.13], [2.02, 2.99, 10.46], [3.42, 1.5, 12.14], [3.43, 4.06, 12.53], [2.0, 2.66, 14.45], [3.37, 0.4, 14.42], [3.38, 4.12, 16.34], [3.38, 1.5, 16.71], [2.03, 3.01, 18.39], [4.74, 0.38, 18.72], [3.38, 1.87, 20.44], [2.03, 4.12, 20.79], [4.73, 0.74, 22.49], [3.38, 2.99, 22.84], [2.03, 4.47, 24.56], [4.73, 1.86, 24.88], [3.38, 3.34, 26.58], [6.08, 3.34, 2.28], [7.44, 1.85, 3.98], [4.73, 4.47, 4.3], [6.08, 2.99, 6.02], [7.43, 0.75, 6.36], [4.73, 4.11, 8.06], [6.08, 1.85, 8.42], [7.42, 0.37, 10.14], [4.71, 3.01, 10.4], [6.01, 2.79, 12.53], [4.68, 2.65, 14.65], [6.06, 0.51, 14.26], [6.08, 4.1, 16.35], [6.09, 1.5, 16.68], [4.75, 3.01, 18.4], [7.44, 0.38, 18.73], [6.09, 1.87, 20.44], [4.74, 4.12, 20.79], [7.44, 0.74, 22.49], [6.09, 2.99, 22.84], [4.73, 4.47, 24.56], [7.44, 1.86, 24.88], [6.08, 3.34, 26.58], [8.79, 3.34, 2.28], [10.14, 1.85, 3.98], [7.43, 4.47, 4.3], [8.78, 2.98, 6.02], [10.13, 0.74, 6.37], [7.43, 4.11, 8.06], [8.78, 1.87, 8.42], [10.14, 0.37, 10.14], [7.43, 3.01, 10.42], [8.73, 1.51, 12.16], [8.77, 4.04, 12.54], [7.52, 2.6, 14.56], [8.83, 0.4, 14.41], [8.83, 4.09, 16.36], [8.79, 1.49, 16.7], [7.44, 3.0, 18.4], [10.15, 0.38, 18.72], [8.79, 1.87, 20.44], [7.44, 4.12, 20.79], [10.14, 0.74, 22.49], [8.79, 2.99, 22.84], [7.44, 4.47, 24.56], [10.14, 1.86, 24.88], [8.79, 3.34, 26.58], [11.49, 3.34, 2.28], [12.84, 1.86, 3.98], [10.14, 4.47, 4.3], [11.48, 2.98, 6.02], [12.84, 0.74, 6.37], [10.15, 4.11, 8.1], [11.49, 1.86, 8.43], [12.83, 0.38, 10.18], [10.12, 2.99, 10.48], [11.49, 1.5, 12.13], [11.45, 4.03, 12.56], [10.16, 2.65, 14.46], [11.56, 0.36, 14.36], [11.51, 4.13, 16.3], [11.5, 1.51, 16.67], [10.14, 3.01, 18.38], [12.85, 0.39, 18.72], [11.5, 1.87, 20.44], [10.14, 4.11, 20.78], [12.85, 0.74, 22.5], [11.5, 2.99, 22.84], [10.14, 4.47, 24.56], [12.84, 1.86, 24.88], [11.49, 3.34, 26.58], [0.65, 0.34, 14.38]]}, "run_times": ["search for forms and paths on the learned potential PET-MAD, 15 runs (95 to 140 atoms): 2 to 2,809 s each on 8 vCPUs (AMD EPYC, Intel Xeon).", "search for forms and paths on the learned potential PET-MAD, 2 runs (139 to 141 atoms): 842 to 2,925 s each on 16 vCPUs (AMD EPYC).", "force constants on the learned potential PET-MAD, from which DFT's optimiser starts, 9 runs (139 to 140 atoms): 50 to 275 s each on 8 vCPUs (AMD EPYC, Intel Xeon).", "r²SCAN relaxations of forms, paths and saddles in the DFT code, 9 runs (139 to 140 atoms): 14 to 127 s each on one H100.", "r²SCAN single point, with a search for lower electronic states, in the DFT code, 12 runs (139 to 140 atoms): 45 to 71 s each on one H100.", "PBEsol stresses of the perfect crystal, for its lattice, in the DFT code (2 atoms): 13 s on 16 vCPUs (AMD EPYC).", "PBEsol single point, with a search for lower electronic states, in the DFT code, 5 runs (139 to 140 atoms): 22 to 28 s each on one H100.", "RPBE stresses of the perfect crystal, for its lattice, in the DFT code (2 atoms): 13 s on 16 vCPUs (AMD EPYC).", "RPBE single point, with a search for lower electronic states, in the DFT code, 5 runs (139 to 140 atoms): 23 to 29 s each on one H100.", "r²SCAN single point, with a search for lower electronic states, in the DFT code (140 atoms): 725 s on 16 vCPUs (AMD EPYC).", "PBEsol single point, with a search for lower electronic states, in the DFT code (140 atoms): 348 s on 16 vCPUs (AMD EPYC).", "RPBE single point, with a search for lower electronic states, in the DFT code (140 atoms): 343 s on 16 vCPUs (AMD EPYC).", "r²SCAN relaxations of forms, paths and saddles in the DFT code, 12 runs (95 to 96 atoms): 205 to 770 s each on 8 vCPUs (AMD EPYC 9755, Intel Xeon Platinum 8488C).", "r²SCAN single point, with a search for lower electronic states, in the DFT code, 7 runs (95 to 96 atoms): 676 to 1,257 s each on 8 vCPUs (AMD EPYC, AMD EPYC 9755).", "PBEsol single point, with a search for lower electronic states, in the DFT code, 5 runs (95 to 96 atoms): 238 to 498 s each on 8 vCPUs (AMD EPYC, AMD EPYC 9755).", "RPBE single point, with a search for lower electronic states, in the DFT code, 5 runs (95 to 96 atoms): 251 to 616 s each on 8 vCPUs (AMD EPYC, AMD EPYC 9755)."]}